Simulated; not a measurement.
{"series": "Diffusion of F along the Σ7 (321)[-111] symmetric tilt boundary of metals", "what_changes": "the host", "about": "These values are gathered from the members' own records, and the series may have further members that aren't given here. A pair of members is compared in the methods that have both. The methods disagree on it if two put it in opposite orders, each by more than any stated margin, and it's otherwise too close to tell if one is within that margin. Signs are counted likewise. A percentage is null where the mean size is within the margin. Agreement between methods doesn't show that they're right.", "quantities": [{"quantity": "activation energy in the easiest direction, in eV", "methods_and_checks": ["r²SCAN forms and saddles in the DFT code, from a learned potential's search, with the other methods as single points on those structures, scaled to their own lattices. They're at 0 K, with one defect in a small periodic cell. Each activation energy counts from the lowest state in its own cell, so a boundary that binds the mover can have a higher one than the crystal and still carry more. H, B, C, N and O were made to travel only as interstitials. This sort missed its lab check, of activation energies in metals. Differences between guests in one metal were off by 0.41 eV, or 148% of their measured size. Differences between metals' self-diffusion were off by 0.50 eV, or 54% of their measured size. Most guests' measurements are of the triple product, which includes segregation, and were compared with the route's top over the guest in the perfect crystal. The median of three of our higher-energy boundaries stood for a polycrystal. Each was taken in its easiest direction, though a real polycrystal needs the harder ones too."], "members": [{"member": "Mo (bcc)", "r²SCAN": 0.46, "PBEsol": 0.46, "RPBE": 0.41}, {"member": "Rh (fcc)", "r²SCAN": 1.23, "PBEsol": 1.36, "RPBE": 1.22}, {"member": "W (bcc)", "r²SCAN": 0.41, "PBEsol": 0.41, "RPBE": 0.37}, {"member": "Ir (fcc)", "r²SCAN": 1.87, "PBEsol": 1.76, "RPBE": 1.8}], "agreement": {"margin": 0.05, "all methods": {"on_each_member's_sign": {"agree": 4, "disagree": 0}, "on_each_pair's_order": {"agree": 5, "disagree": 0, "too_close_to_tell": 1}}, "PBEsol against r²SCAN": {"on_each_member's_sign": {"agree": 4, "disagree": 0}, "on_each_pair's_order": {"agree": 5, "disagree": 0, "too_close_to_tell": 1}, "mean_difference": 0.005, "mean_absolute_difference_as_percent_of_the_mean_size": 6.0, "mean_absolute_difference_in_changes_between_members_as_percent_of_their_mean_size": 14.0}, "RPBE against r²SCAN": {"on_each_member's_sign": {"agree": 4, "disagree": 0}, "on_each_pair's_order": {"agree": 5, "disagree": 0, "too_close_to_tell": 1}, "mean_difference": -0.0425, "mean_absolute_difference_as_percent_of_the_mean_size": 4.3, "mean_absolute_difference_in_changes_between_members_as_percent_of_their_mean_size": 3.7}}}, {"quantity": "segregation energy of the lowest state, in eV (negative where it's bound)", "methods_and_checks": ["r²SCAN forms and saddles in the DFT code, from a learned potential's search, with the other methods as single points on those structures, scaled to their own lattices. They're at 0 K, with one defect in a small periodic cell. Each activation energy counts from the lowest state in its own cell, so a boundary that binds the mover can have a higher one than the crystal and still carry more. H, B, C, N and O were made to travel only as interstitials. This sort missed its lab check, of activation energies in metals. Differences between guests in one metal were off by 0.41 eV, or 148% of their measured size. Differences between metals' self-diffusion were off by 0.50 eV, or 54% of their measured size. Most guests' measurements are of the triple product, which includes segregation, and were compared with the route's top over the guest in the perfect crystal. The median of three of our higher-energy boundaries stood for a polycrystal. Each was taken in its easiest direction, though a real polycrystal needs the harder ones too."], "members": [{"member": "Mo (bcc)", "r²SCAN": -2.69, "PBEsol": -2.57, "RPBE": -2.4}, {"member": "Rh (fcc)", "r²SCAN": -1.4, "PBEsol": -1.46, "RPBE": -1.29}, {"member": "W (bcc)", "r²SCAN": -3.27, "PBEsol": -3.07, "RPBE": -2.89}, {"member": "Ir (fcc)", "r²SCAN": -1.66, "PBEsol": -1.64, "RPBE": -1.54}], "agreement": {"margin": 0.05, "all methods": {"on_each_member's_sign": {"agree": 4, "disagree": 0}, "on_each_pair's_order": {"agree": 6, "disagree": 0}}, "PBEsol against r²SCAN": {"on_each_member's_sign": {"agree": 4, "disagree": 0}, "on_each_pair's_order": {"agree": 6, "disagree": 0}, "mean_difference": 0.07, "mean_absolute_difference_as_percent_of_the_mean_size": 4.4, "mean_absolute_difference_in_changes_between_members_as_percent_of_their_mean_size": 13.3}, "RPBE against r²SCAN": {"on_each_member's_sign": {"agree": 4, "disagree": 0}, "on_each_pair's_order": {"agree": 6, "disagree": 0}, "mean_difference": 0.225, "mean_absolute_difference_as_percent_of_the_mean_size": 10.0, "mean_absolute_difference_in_changes_between_members_as_percent_of_their_mean_size": 14.8}}}, {"quantity": "activation energy in the easiest direction less the perfect crystal's, in eV", "methods_and_checks": ["r²SCAN forms and saddles in the DFT code, from a learned potential's search, with the other methods as single points on those structures, scaled to their own lattices. They're at 0 K, with one defect in a small periodic cell. Each activation energy counts from the lowest state in its own cell, so a boundary that binds the mover can have a higher one than the crystal and still carry more. H, B, C, N and O were made to travel only as interstitials. This sort missed its lab check, of activation energies in metals. Differences between guests in one metal were off by 0.41 eV, or 148% of their measured size. Differences between metals' self-diffusion were off by 0.50 eV, or 54% of their measured size. Most guests' measurements are of the triple product, which includes segregation, and were compared with the route's top over the guest in the perfect crystal. The median of three of our higher-energy boundaries stood for a polycrystal. Each was taken in its easiest direction, though a real polycrystal needs the harder ones too."], "members": [{"member": "Mo (bcc)", "r²SCAN": -0.11, "PBEsol": -0.19, "RPBE": -0.3}, {"member": "Rh (fcc)", "r²SCAN": -1.23, "PBEsol": -1.11, "RPBE": -1.1}, {"member": "W (bcc)", "r²SCAN": -0.54, "PBEsol": -0.63, "RPBE": -0.77}, {"member": "Ir (fcc)", "r²SCAN": -1.07, "PBEsol": -1.51, "RPBE": -1.01}], "agreement": {"margin": 0.05, "all methods": {"on_each_member's_sign": {"agree": 4, "disagree": 0}, "on_each_pair's_order": {"agree": 5, "disagree": 1}}, "PBEsol against r²SCAN": {"on_each_member's_sign": {"agree": 4, "disagree": 0}, "on_each_pair's_order": {"agree": 5, "disagree": 1}, "mean_difference": -0.123, "mean_absolute_difference_as_percent_of_the_mean_size": 24.7, "mean_absolute_difference_in_changes_between_members_as_percent_of_their_mean_size": 43.4}, "RPBE against r²SCAN": {"on_each_member's_sign": {"agree": 4, "disagree": 0}, "on_each_pair's_order": {"agree": 6, "disagree": 0}, "mean_difference": -0.0575, "mean_absolute_difference_as_percent_of_the_mean_size": 20.7, "mean_absolute_difference_in_changes_between_members_as_percent_of_their_mean_size": 34.2}}}, {"quantity": "activation energy of that mover's dilute flux in the easiest direction less the perfect crystal's, in eV (with the segregation energy counted)", "methods_and_checks": ["r²SCAN forms and saddles in the DFT code, from a learned potential's search, with the other methods as single points on those structures, scaled to their own lattices. They're at 0 K, with one defect in a small periodic cell. Each activation energy counts from the lowest state in its own cell, so a boundary that binds the mover can have a higher one than the crystal and still carry more. H, B, C, N and O were made to travel only as interstitials. This sort missed its lab check, of activation energies in metals. Differences between guests in one metal were off by 0.41 eV, or 148% of their measured size. Differences between metals' self-diffusion were off by 0.50 eV, or 54% of their measured size. Most guests' measurements are of the triple product, which includes segregation, and were compared with the route's top over the guest in the perfect crystal. The median of three of our higher-energy boundaries stood for a polycrystal. Each was taken in its easiest direction, though a real polycrystal needs the harder ones too."], "members": [{"member": "Mo (bcc)", "r²SCAN": -2.8, "PBEsol": -2.76, "RPBE": -2.7}, {"member": "Rh (fcc)", "r²SCAN": -2.62, "PBEsol": -2.57, "RPBE": -2.39}, {"member": "W (bcc)", "r²SCAN": -3.81, "PBEsol": -3.7, "RPBE": -3.66}, {"member": "Ir (fcc)", "r²SCAN": -2.72, "PBEsol": -3.15, "RPBE": -2.54}], "agreement": {"margin": 0.05, "all methods": {"on_each_member's_sign": {"agree": 4, "disagree": 0}, "on_each_pair's_order": {"agree": 5, "disagree": 1}}, "PBEsol against r²SCAN": {"on_each_member's_sign": {"agree": 4, "disagree": 0}, "on_each_pair's_order": {"agree": 5, "disagree": 1}, "mean_difference": -0.0575, "mean_absolute_difference_as_percent_of_the_mean_size": 5.3, "mean_absolute_difference_in_changes_between_members_as_percent_of_their_mean_size": 44.7}, "RPBE against r²SCAN": {"on_each_member's_sign": {"agree": 4, "disagree": 0}, "on_each_pair's_order": {"agree": 6, "disagree": 0}, "mean_difference": 0.165, "mean_absolute_difference_as_percent_of_the_mean_size": 5.5, "mean_absolute_difference_in_changes_between_members_as_percent_of_their_mean_size": 11.5}}}]}